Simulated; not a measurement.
{"series": "Local modes of v_S–H_i(+1) across hosts", "what_changes": "the host", "about": "These values are gathered from the members' own records, and the series may have further members that aren't given here. A pair of members is compared in the methods that have both. The methods disagree on it if two put it in opposite orders, each by more than any stated margin, and it's otherwise too close to tell if one is within that margin. Signs are counted likewise. A percentage is null where the mean size is within the margin. Agreement between methods doesn't show that they're right.", "quantities": [{"quantity": "the harmonic wavenumber of the highest local vibrational mode of the defect's light atoms and their neighbours, in cm⁻¹", "methods_and_checks": ["Plane-wave PAW DFT in VASP, by finite displacements, in cells of 64 to 224 sites. Each method relaxes the defect itself, on one fixed lattice. A mode counts as local only outside the host's phonon bands, so a defect with none may still vibrate faster than one whose mode lies in a gap between them. Another method's value is for the mode that is highest in r²SCAN, though it may not be that method's own highest. It's r²SCAN's value times their ratio, which may be from a smaller cell or fewer k-points. A small v is a vacancy. For modes of H, r²SCAN passed a check against 43 measured lines, mostly stretches, in Si, Ge, III–V and II–VI compounds and oxides. Taking the anharmonic fundamental where one is given, it was 3.3% off on average and 12% at worst, and its changes between defects in one host were 15% off, with the right sign in all 61 that were over 3%. Ten of those stretches have only a harmonic value, which was 5% too high on average. With the same anharmonic shifts, HSE06 was about 4% off (mostly too high), PBEsol 6% (mostly too low) and RPBE 3%."], "members": [{"member": "bulk 2H-MoS₂", "note": "In r²SCAN it lies 122% above the host's phonon bands. The light atom with the largest share is H (99%), which is nearest to Mo at 2.04 Å and Mo at 2.05 Å.", "r²SCAN": 1056.0, "HSE06": 1075.0, "PBEsol": 1019.0, "RPBE": 1036.0}, {"member": "bulk 2H-WS₂", "note": "In r²SCAN it lies 147% above the host's phonon bands. The light atom with the largest share is H (100%), which is nearest to W at 2.04 Å and W at 2.04 Å.", "r²SCAN": 1108.0, "HSE06": 1113.0, "PBEsol": 1070.0, "RPBE": 1084.0}, {"member": "zinc-blende ZnS", "note": "In r²SCAN it lies 228% above the host's phonon bands. The light atom with the largest share is H (100%), which is nearest to Zn at 1.78 Å and Zn at 1.79 Å.", "r²SCAN": 1153.0, "HSE06": 1167.0, "PBEsol": 1140.0, "RPBE": 1160.0}], "agreement": {"margin": 10.0, "all methods": {"on_each_member's_sign": {"agree": 3, "disagree": 0}, "on_each_pair's_order": {"agree": 3, "disagree": 0}}, "HSE06 against r²SCAN": {"on_each_member's_sign": {"agree": 3, "disagree": 0}, "on_each_pair's_order": {"agree": 3, "disagree": 0}, "mean_difference": 12.7, "mean_absolute_difference_as_percent_of_the_mean_size": 1.1, "mean_absolute_difference_in_changes_between_members_as_percent_of_their_mean_size": 14.4}, "PBEsol against r²SCAN": {"on_each_member's_sign": {"agree": 3, "disagree": 0}, "on_each_pair's_order": {"agree": 3, "disagree": 0}, "mean_difference": -29.3, "mean_absolute_difference_as_percent_of_the_mean_size": 2.7, "mean_absolute_difference_in_changes_between_members_as_percent_of_their_mean_size": 25.8}, "RPBE against r²SCAN": {"on_each_member's_sign": {"agree": 3, "disagree": 0}, "on_each_pair's_order": {"agree": 3, "disagree": 0}, "mean_difference": -12.3, "mean_absolute_difference_as_percent_of_the_mean_size": 1.5, "mean_absolute_difference_in_changes_between_members_as_percent_of_their_mean_size": 32.0}}}]}